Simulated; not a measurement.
{"formula": "Hf2NiGeSi", "space_group": "C2/m", "property": "orbital make-up of the electronic states", "method": {"name": "r²SCAN, with Löwdin's projections of the states", "program": "our DFT code", "known_error": "In our tests on 61 crystals, our DFT code and VASP agreed within 0.05 eV on a centre and 1 point on a share nine times in ten, but another choice of orbitals often changes a share by 10 to 60% of itself, and typically moves a centre by 0.1 eV, or by 0.3 for an early metal's d and 0.7 for a metal's p."}, "notes": ["Our DFT code projects the states on free atoms' orbitals, made orthogonal by Löwdin's method, and our own script averages over energy, so counts and shares are approximate.", "A shell's centre is the mean energy of the middle 80% of its filled states, over all its element's atoms, and its marks are the means around their 10% and 90% points. Its count includes its share of the bonds, so a formally empty shell has one too.", "Energies are from the Fermi level, and states are counted down to −12 eV, or −17 for Hf 5d, Ge 4s, Ge 4p and Si 3p. A shell may have gaps between its marks, so its centre is a mean and needn't be a level. Weight in a distant band can pull a mark far out, and the centre too.", "Densities of states are of both spins, and are converged to about 5%, except beside narrow peaks and in dips. Those at the Fermi level are averaged over about 0.1 eV, so beside a steep edge they take in its tail.", "The rest of the states lies in shells that aren't named, such as most elements' outer s, or in no orbital, as between the atoms. Most metals' empty p shells aren't projected on, so their neighbours' counts and shares take in part of that weight.", "These states are calculated without spin–orbit coupling, which would split Hf 5d."], "structure": {"cell": {"a": 9.725, "b": 3.88, "c": 9.518, "beta": 117.92}, "sites": [["Hf", "4i", 0.001, 0, 0.1708], ["Hf", "4i", 0.1882, 0, 0.6069], ["Ni", "4i", 0.2776, 0, 0.1453], ["Ge", "4i", 0.475, 0, 0.6209], ["Si", "4i", 0.3538, 0, 0.9367]], "relaxed_in": "r²SCAN", "starting_structure": "a guess, made by putting other elements into another crystal's structure, and relaxing or resizing it with learned potentials"}, "values": {"filled_shells": {"Hf 5d": {"electrons_per_atom": 3.2, "centre_eV": -2.69, "lower_mark_eV": -7.4, "upper_mark_eV": -0.5}, "Ni 3d": {"electrons_per_atom": 8.9, "centre_eV": -2.63, "lower_mark_eV": -4.1, "upper_mark_eV": -1.2}, "Ge 4s": {"electrons_per_atom": 1.2, "centre_eV": -9.72, "lower_mark_eV": -11.5, "upper_mark_eV": -6.0}, "Ge 4p": {"electrons_per_atom": 3.0, "centre_eV": -3.74, "lower_mark_eV": -6.8, "upper_mark_eV": -1.7}, "Si 3p": {"electrons_per_atom": 3.1, "centre_eV": -4.1, "lower_mark_eV": -7.3, "upper_mark_eV": -1.3}}, "states_at_the_fermi_level_per_eV_per_atom": 0.55, "mean_states_per_eV_per_atom_in_ranges_from_the_fermi_level": {"−1.5 to 0 eV": 0.58, "−0.3 to 0 eV": 0.39, "0 to 0.3 eV": 0.55, "0 to 1.5 eV": 0.39}, "shares_at_the_fermi_level_percent": {"Hf 5d": 65, "Ni 3d": 19, "Si 3p": 5, "Ge 4p": 5, "the rest": 6}, "states_at_the_fermi_level_per_eV_per_atom_of_its_element": {"Hf 5d": 0.88, "Ni 3d": 0.52, "Ge 4s": 0.007, "Ge 4p": 0.13, "Si 3p": 0.14}}, "ground_state": {"method": "r²SCAN", "program": "our DFT code", "energy_above_hull_meV_per_atom": 0, "magnetic_order": "none"}, "notes_on_the_results": {"notes": ["Within 1.5 eV of the Fermi level the density of states, per eV and atom and averaged over about 0.1 eV, is highest (0.82) at −0.85 eV. Within 1.5 eV of the Fermi level it is lowest (0.23) at +0.95 eV."]}, "run_times": {"this_property": ["Our DFT code, r²SCAN single point with density of states (10 atoms, 10×10×10 k-mesh, 19×19×19 k-mesh for the density of states): 2.2 min on 16 vCPUs (AMD EPYC)."]}}